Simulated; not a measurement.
{"title": "Cu dissolved in ordered TiAlN₂", "series": ["Cu in conducting nitrides, between the sites", "Cu in conducting nitrides, on a metal's site", "Cu in conducting nitrides, on a non-metal's site", "Guests in ordered TiAlN₂, between the sites", "Guests in ordered TiAlN₂, on the Al site", "Guests in ordered TiAlN₂, on the N site", "Guests in ordered TiAlN₂, on the Ti site"], "method": "Plane-wave PAW DFT in our DFT code, in a neutral periodic cell of the ideal crystal, of fixed size, at 0 K, with no zero-point energy or spin–orbit coupling. The learned potential PET-OMat-S 1.0 proposed starting structures, and gives none of the values. r²SCAN relaxed them with quicker settings: a 2×2×2 k-mesh, a smearing of 0.2 eV, coarser grids, larger cores for a host's late metals, and plane waves that fade out around 390 eV. r²SCAN's energies are single points at those structures, on a 6×6×6 mesh (interpolated from a coarser one) with that cutoff at 510 eV and a search for lower electronic and magnetic states, and are extrapolated from a smearing of 0.1 eV to none. PBEsol, RPBE and optB86b-vdW gave single points on the coarse mesh, with spin only where r²SCAN has moments and with those structures stretched to each one's own lattice, and take r²SCAN's correction for the mesh.", "definitions": "A solution energy is that of putting one guest atom in the crystal, and is positive where that costs energy. The guest comes from face-centred cubic Cu. A removed host atom joins its own pure element (hexagonal close-packed Ti; face-centred cubic Al; N₂ gas), so energies for different sites aren't for one equilibrium. A relaxation volume is by how much the defect would swell the crystal at a fixed shape (which the bulk modulus also assumes), from the cell's pressure. The strain energy is roughly what that swelling would take off the solution energy, and hasn't been taken off.", "known_errors": "These solution energies haven't been checked against measurements. In tests, a final mesh 1.6 times as dense moved 9 solution energies by 0.03 eV on average (0.9% of their size, and 0.06 eV at most). Cells of twice the size moved 15 solution energies by 0.05 eV on average (1.4% of their size, and 0.19 eV at most). VASP in our DFT code's place moved 9 solution energies by 0.01 eV on average (0.3% of their size, and 0.03 eV at most).", "host": {"name": "ordered TiAlN₂", "structure": "rock salt with its two metals in the γ-LiFeO₂ order, as a model of the random alloy", "space_group": "I4_1/amd (141)", "r²SCAN lattice constants, Å": [4.155, 4.155, 8.316], "r²SCAN bulk modulus, GPa": 278, "supercell": "128 sites, at least 11.75 Å from their images", "formation energy, eV per atom": {"r²SCAN": -1.56, "PBEsol": -1.51, "RPBE": -1.14, "optB86b-vdW": -1.54}, "r²SCAN mean Bader charges, e": {"Ti": 1.85, "Al": 2.54, "N": -2.19}}, "sites": {"on the Ti site": {"solution energy, eV": {"against pure Ti": {"r²SCAN": 4.23, "PBEsol": 4.52, "RPBE": 4.06, "optB86b-vdW": 4.4}}, "agreement": "r²SCAN, PBEsol, RPBE and optB86b-vdW put it from 4.06 to 4.52 eV, a spread of 11% of r²SCAN's value.", "in r²SCAN": {"guest's nearest atoms' distances, Å": {"N": [2.12, 2.15, 2.15, 2.16, 2.16, 2.41]}, "guest's Bader charge, e": 0.73, "guest's Bader volume, Å³": 9.0, "guest's moment, μB": 0.0, "relaxation volume, Å³": 0.9, "those distances in the perfect crystal, Å": {"N": [2.08, 2.08, 2.08, 2.08, 2.18, 2.18]}, "guest's distance from the site, Å": 0.15, "largest move of a host atom, Å": 0.09, "strain energy of the fixed cell, eV": 0.0, "atoms around the guest (x y z from it, Å)": "N 0.00 0.00 2.12; N 2.15 0.00 -0.08; N -2.15 0.00 -0.08; N 0.00 2.14 -0.23; N 0.00 -2.14 -0.23; N 0.00 0.00 -2.41; Al 2.06 0.00 1.91; Al -2.06 0.00 1.91; Ti 0.00 -2.06 1.95; Ti 0.00 2.06 1.95; Al 2.03 2.03 -0.15; Al 2.03 -2.03 -0.15; Al -2.03 -2.03 -0.15; Al -2.03 2.03 -0.15; Al 0.00 2.03 -2.20; Al 0.00 -2.03 -2.20; Ti 2.06 0.00 -2.24; Ti -2.06 0.00 -2.24; N 2.07 2.07 1.83; N 2.07 -2.07 1.83; N -2.07 2.07 1.83; N -2.07 -2.07 1.83"}}, "on the Al site": {"solution energy, eV": {"against pure Al": {"r²SCAN": 2.98, "PBEsol": 3.19, "RPBE": 2.87, "optB86b-vdW": 3.14}}, "agreement": "r²SCAN, PBEsol, RPBE and optB86b-vdW put it from 2.87 to 3.19 eV, a spread of 11% of r²SCAN's value.", "in r²SCAN": {"guest's nearest atoms' distances, Å": {"N": [2.08, 2.1, 2.12, 2.2, 2.24, 2.37]}, "guest's Bader charge, e": 0.73, "guest's Bader volume, Å³": 8.9, "guest's moment, μB": 0.0, "relaxation volume, Å³": 2.6, "those distances in the perfect crystal, Å": {"N": [1.98, 1.98, 2.08, 2.08, 2.08, 2.08]}, "guest's distance from the site, Å": 0.14, "largest move of a host atom, Å": 0.15, "strain energy of the fixed cell, eV": 0.01, "atoms around the guest (x y z from it, Å)": "N 2.08 0.02 -0.13; N -0.15 0.02 2.10; N -0.15 0.02 -2.12; N -0.15 -2.20 0.09; N -0.15 2.23 0.09; N -2.36 0.02 -0.12; Ti 1.91 0.02 2.00; Ti 1.91 -2.03 -0.01; Ti 1.90 2.07 -0.01; Al 1.92 0.02 -2.09; Ti -0.14 -2.03 -2.05; Al -0.15 -2.04 2.06; Ti -0.14 2.07 -2.05; Al -0.15 2.08 2.05; Ti -2.19 0.02 2.00; Ti -2.19 -2.02 -0.01; Ti -2.18 2.06 -0.01; Al -2.19 0.02 -2.08"}}, "on the N site": {"solution energy, eV": {"against pure N": {"r²SCAN": 8.54, "PBEsol": 7.93, "RPBE": 7.25, "optB86b-vdW": 7.99}}, "agreement": "r²SCAN, PBEsol, RPBE and optB86b-vdW put it from 7.25 to 8.54 eV, a spread of 15% of r²SCAN's value.", "in r²SCAN": {"guest's nearest atoms' distances, Å": {"Ti": [2.19, 2.19, 2.23], "Al": [2.24, 2.27, 2.27]}, "guest's Bader charge, e": -1.65, "guest's Bader volume, Å³": 16.1, "guest's moment, μB": 0.0, "relaxation volume, Å³": 11.5, "those distances in the perfect crystal, Å": {"Al": [1.98, 2.08, 2.08], "Ti": [2.08, 2.08, 2.18]}, "guest's distance from the site, Å": 0.13, "largest move of a host atom, Å": 0.19, "strain energy of the fixed cell, eV": 0.1, "atoms around the guest (x y z from it, Å)": "Ti -2.19 0.00 0.09; Ti 2.19 0.00 0.09; Ti 0.00 0.00 -2.23; Al 0.00 0.00 2.24; Al 0.00 2.27 0.03; Al 0.00 -2.27 0.03; N 0.00 2.11 -1.99; N 0.00 -2.11 -1.99; N 0.00 -2.12 2.04; N 0.00 2.12 2.04; N 2.11 2.10 -0.06; N 2.11 -2.10 -0.06; N -2.11 2.10 -0.06; N -2.11 -2.10 -0.06; N 2.09 0.00 -2.16; N -2.09 0.00 -2.16; N 2.12 0.00 2.24; N -2.12 0.00 2.24"}}, "added, as an interstitial": {"solution energy, eV": {"r²SCAN": 7.88, "PBEsol": 7.56, "RPBE": 7.39, "optB86b-vdW": 7.58}, "agreement": "r²SCAN, PBEsol, RPBE and optB86b-vdW put it from 7.39 to 7.88 eV, a spread of 6% of r²SCAN's value.", "in r²SCAN": {"form": "The guest lies off the sites, 1.6 Å from the nearest.", "guest's nearest atoms' distances, Å": {"N": [1.85, 1.85, 2.06, 2.06], "Al": [2.12, 2.12], "Ti": [2.24, 2.24]}, "guest's Bader charge, e": 0.09, "guest's Bader volume, Å³": 9.3, "guest's moment, μB": 0.0, "relaxation volume, Å³": 18.5, "atoms around the guest (x y z from it, Å)": "N -1.29 -0.78 1.07; N 1.29 -0.78 -1.07; N -1.05 1.35 -1.15; N 1.05 1.35 1.15; Al 1.40 -0.97 1.26; Al -1.41 -0.97 -1.26; Ti 1.20 1.44 -1.22; Ti -1.20 1.44 1.22; Ti -1.07 -2.82 1.05; Ti 1.07 -2.82 -1.05; N -1.06 -2.84 -1.15; N 1.06 -2.84 1.15; N 1.05 -0.77 3.07; N -1.05 -0.77 -3.07; Ti 1.07 -0.76 -3.14; Ti -1.07 -0.76 3.14; N -3.22 -0.77 -0.95; N 3.22 -0.77 0.95; Al -3.20 -0.77 1.05; Al 3.20 -0.77 -1.05", "strain energy of the fixed cell, eV": 0.26}}}, "run_times": ["r²SCAN relaxation of the perfect supercell, in our DFT code (128 atoms): 61 s on 16 vCPUs (AMD EPYC).", "r²SCAN single points at the full cutoff, on the fine mesh with a search for lower electronic states, and on the coarse mesh, in our DFT code, 7 runs (128 to 129 atoms): 811 to 2,237 s each on 16 vCPUs (AMD EPYC).", "single points in PBEsol, RPBE, optB86b-vdW, in our DFT code, 5 runs (128 to 129 atoms): 70 to 221 s each on 8 vCPUs (AMD EPYC).", "relaxations of a reference crystal or molecule in each functional, in our DFT code, 10 runs (1 to 8 atoms): 4 to 107 s each on 8 vCPUs (AMD EPYC).", "a search for single sites' forms with the learned potential PET-OMat-S 1.0, which only proposes structures, 3 runs (128 atoms): 44 to 53 s each on 4 vCPUs (Intel Xeon).", "r²SCAN relaxations of one site, in our DFT code, 3 runs (128 atoms): 53 to 78 s each on 8 vCPUs (AMD EPYC).", "a search for forms and paths with the learned potential PET-OMat-S 1.0, which only proposes structures (129 atoms): 389 s on 8 vCPUs (AMD EPYC).", "a stretch of the search for the lowest path, which is many r²SCAN relaxations and elastic bands, in our DFT code (129 atoms): 461 s on 16 vCPUs (AMD EPYC).", "single points in HSE06, in our DFT code (129 atoms): 47 s on one H200."]}